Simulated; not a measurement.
{"formula": "Ba5Bi2O9(O2)", "space_group": "C2", "property": "lattice thermal conductivity", "of": {"temperature_K": 300}, "method": {"name": "harmonic phonons by finite displacements in r²SCAN", "program": "Our DFT code for the forces and phonopy 4.13 for the interpolation, with our own scripts for the force constants and sums", "known_error": "In our tests of r²SCAN, 11 of 136 crystals with a measured structure had an imaginary mode, and in 7 crystals whose lowest mode was at 20i to 73i cm⁻¹, VASP's lay within 9 cm⁻¹ of it."}, "notes": ["The vibrations are calculated without spin–orbit coupling, which can shift them with such heavy atoms.", "The remaining notes are on the crystal's structure and ground state.", "The gap in r²SCAN is typically 20 to 30% too narrow, by our tests."], "caution": "Some of these results are doubtful; see the notes after them.", "structure": {"cell": {"a": 6.207, "b": 10.704, "c": 18.753, "beta": 93.01}, "sites": [["Ba", "2a", 0, 0, 0], ["Ba", "2b", 0, 0.3179, 0.5], ["Ba", "4c", 0.002, 0.6572, 0.617], ["Ba", "4c", 0.0019, 0.6565, 0.1172], ["Ba", "4c", 0.0081, 0.3168, 0.727], ["Ba", "4c", 0.0135, 0.9897, 0.2267], ["Bi", "4c", 0.0183, 0.3265, 0.9196], ["Bi", "4c", 0.0157, 0.9897, 0.4196], ["O", "2a", 0, 0.478, 0], ["O", "2b", 0, 0.8367, 0.5], ["O", "4c", 0.039, 0.1608, 0.3733], ["O", "4c", 0.0454, 0.1582, 0.8701], ["O", "4c", 0.0886, 0.7074, 0.2512], ["O", "4c", 0.1194, 0.6368, 0.7516], ["O", "4c", 0.1925, 0.4107, 0.1524], ["O", "4c", 0.206, 0.9146, 0.652], ["O", "4c", 0.2189, 0.4135, 0.6236], ["O", "4c", 0.2127, 0.9045, 0.1204], ["O", "4c", 0.2255, 0.0591, 0.5104], ["O", "4c", 0.2237, 0.2547, 0.0118]], "relaxed_in": "r²SCAN", "starting_structure": "a guess, made by putting other elements into another crystal's structure, and relaxing or resizing it with learned potentials"}, "values": {"conductivity_W_per_m_K": null}, "ground_state": {"method": "r²SCAN", "program": "our DFT code", "energy_above_hull_meV_per_atom": 5, "magnetic_order": "none"}, "notes_on_the_results": {"notes": ["No conductivity was calculated, since the Boltzmann equation needs every phonon to be real.", "There are imaginary modes at 2 of the 6 wavevectors that were calculated. The lowest calculated mode is 29i cm⁻¹ at Γ. It has 85% of its kinetic energy on O. O moves furthest. So the crystal would distort at 0 K, unless zero-point motion prevents it. Heat can make such a structure stable, which harmonic phonons can't show."]}, "run_times": {"this_property": ["Our DFT code, r²SCAN single point, 495 runs: from 29 s (36 atoms, 64 k-points) to 4.0 min (72 atoms, 32 k-points) on 16 vCPUs, summing to 16 h.", "Our DFT code, r²SCAN DFPT permittivity and Born charges with their ground state (36 atoms, 32 k-points, further k-points of its own for the field's response): 2.6 min on 16 vCPUs (Intel Xeon).", "phonopy, phonon spectrum and thermal properties from given force constants (36 atoms): 29 s on 4 vCPUs (Intel Xeon).", "phonopy, phonon density of states from given force constants (36 atoms): 7 s on 4 vCPUs (Intel Xeon).", "Together these used 258 vCPU-hours."]}}